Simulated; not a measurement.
{"formula": "Mn6AlGe", "space_group": "Pm-3", "property": "Bader charges", "method": {"name": "r²SCAN, with Bader's analysis of the density", "program": "our DFT code", "known_error": "In our tests on over 100 crystals, our DFT code's and VASP's mean charges of an element differed by 0.01 e in the median, and by about 0.3 e at most, in perchlorates, where our DFT code's match a calculation with all the electrons."}, "notes": ["A Bader charge is not an oxidation state: in a salt it's usually smaller, and in an alloy it also counts how the atoms share the space.", "Our own script averages the atoms' charges, and gives any maximum of the density on a bond between two like atoms of a non-metal or metalloid to those atoms.", "Electrons between the atoms, as in an electride, count as an atom's unless the density has a maximum there.", "The remaining notes are on the crystal's structure and ground state.", "r²SCAN can give a metal moments that are too large, or that the real one lacks, and can choose the wrong order.", "r²SCAN's large moments on Mn made several metals' volumes over 5% too large in our tests."], "caution": "The crystal's structure or ground state is in some doubt; see the notes after the results.", "values": {"mean_charges_e": {"Mn": 0.09, "Al": 0.45, "Ge": -0.98}, "mean_basin_volumes_Å3": {"Mn": 13.8, "Al": 12.6, "Ge": 18.4}}, "structure": {"cell": {"a": 4.842}, "sites": [["Mn", "6f", 0.2583, 0, 0.5], ["Al", "1a", 0, 0, 0], ["Ge", "1b", 0.5, 0.5, 0.5]], "relaxed_in": "r²SCAN", "starting_structure": "a guess, made by putting other elements into another crystal's structure, and relaxing or resizing it with learned potentials"}, "ground_state": {"method": "r²SCAN", "program": "our DFT code", "energy_above_hull_meV_per_atom": 74, "magnetic_order": "antiferromagnetic"}, "notes_on_the_results": {"notes": ["The remaining notes are on the crystal's structure and ground state.", "Another structure of this formula, one built by analogy with a form of Ni₆AlGe, in space group P4/mmm, lies 41 meV per atom below the crystal.", "In its magnetic order, a distortion strains the crystal by up to 0.6% and shifts atoms by up to 0.02 Å, which is averaged out in the structure that is given."]}, "run_times": {"this_property": ["Our DFT code, r²SCAN single point with Bader charges (16 atoms, 432 k-points, spin-polarised): 40 s on 16 vCPUs (AMD EPYC)."]}}